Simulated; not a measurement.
{"series": "Pairs of F on a site of O with a defect on a site of Zn in wurtzite ZnO, at the charge +1", "what_changes": "the partner", "about": "These values are gathered from the members' own records, and the series may have further members that aren't given here. A pair of members is compared in the methods that have both. The methods disagree on it if two put it in opposite orders, each by more than any stated margin, and it's otherwise too close to tell if one is within that margin. Signs are counted likewise. A percentage is null where the mean size is within the margin. Agreement between methods doesn't show that they're right.", "quantities": [{"quantity": "the relaxation volume with the Fermi level tied to the conduction band's edge, in Å³", "methods_and_checks": ["Plane-wave PAW DFT, from supercells' stresses, with each method on its own lattice. Against measurements, and as a share of their mean size, HSE06 missed the volumes of 12 dopants in Si, Ge, GaAs and diamond by 20% on average, the pressure shifts of 16 levels in Si, Ge, GaAs and InP by 19%, and the traceless dipoles of 6 defects in Si and diamond by 26%, with every clear sign right. Most of those levels' shifts are largely the band's own. No other host was checked, and so no oxide or nitride."], "members": [{"member": "Ag on a site of Zn", "HSE06": 13.9, "DD-r²SCAN": 13.1, "r²SCAN": 12.9}, {"member": "Cu on a site of Zn", "HSE06": 8.4, "DD-r²SCAN": 7.7, "r²SCAN": 7.4, "HSEsol": 7.6}, {"member": "Sn on a site of Zn", "HSE06": 14.9, "DD-r²SCAN": 14.1, "r²SCAN": 14.1}, {"member": "a vacancy of Zn", "HSE06": 11.3, "DD-r²SCAN": 10.8, "HSEsol": 9.4}], "agreement": {"margin": 0.7, "all methods": {"on_each_member's_sign": {"agree": 4, "disagree": 0}, "on_each_pair's_order": {"agree": 6, "disagree": 0}}, "DD-r²SCAN against HSE06": {"on_each_member's_sign": {"agree": 4, "disagree": 0}, "on_each_pair's_order": {"agree": 6, "disagree": 0}, "mean_difference": -0.7, "mean_absolute_difference_as_percent_of_the_mean_size": 5.8, "mean_absolute_difference_in_changes_between_members_as_percent_of_their_mean_size": 4.5}, "r²SCAN against HSE06": {"on_each_member's_sign": {"agree": 3, "disagree": 0}, "on_each_pair's_order": {"agree": 3, "disagree": 0}, "mean_difference": -0.933, "mean_absolute_difference_as_percent_of_the_mean_size": 7.5, "mean_absolute_difference_in_changes_between_members_as_percent_of_their_mean_size": 3.1}, "HSEsol against HSE06": {"on_each_member's_sign": {"agree": 2, "disagree": 0}, "on_each_pair's_order": {"agree": 1, "disagree": 0}, "mean_difference": -1.35, "mean_absolute_difference_as_percent_of_the_mean_size": 13.7, "mean_absolute_difference_in_changes_between_members_as_percent_of_their_mean_size": 37.9}}}]}